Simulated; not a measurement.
{"material": "Fd-3m MgAl₂O₄(110) on Pnma NdRhO₃(001)", "family": "junctions of semiconductors and insulators", "design": {"substrate": "NdRhO3", "film": "MgAl2O4", "fit": 1}, "method": "One abrupt interface between two stoichiometric slabs in vacuum, at 0 K, with the film strained to the substrate. Indices are on the axes of each space group's standard setting. Each crystal was relaxed beforehand in r²SCAN+rVV10 in VASP. The learned potential PET-MAD ranked its faces and endings, and with D3 chose the arrangement, and but for magnetic metals and some other magnets set the film's thinning and inner displacements and each slab's far face, which DFT holds as they are. r²SCAN+rVV10 in our DFT code (PAW, 480 eV, dipole correction) relaxed up to 6 Å on each side of the interface, and the same atoms of each slab alone, for up to three pairs of endings. The values are those of the pair with the highest work of separation less the cost of its two cuts, which is the potential's less what the bare slabs gain in DFT. Band edges are those of the unstrained bulk crystals in HSE06, plus any spin–orbit shift from r²SCAN in VASP, lined up by the atoms' potentials in each slab's middle, and followed to the interface along any field there.", "check_against_measurements": {"summary": "The valence offsets were compared with published measurements on 103 pairs, whatever face was measured, and the conduction offsets on 40, many of them derived from measured gaps. They were 0.91 and 0.93 eV off (root mean square). Half of the valence offsets were within 0.38 eV, but 19 missed by over 1 eV, and the worst by 3.9 eV. Sorted afterwards, those with a face that is said to be made neutral by a partly filled plane, or with a warning of a field, did no better than predicting no change, and those with a gap of over 6 eV were about 1.2 eV off. The work and the dipole are unchecked. About a fifth of the library was added after this comparison: most of its magnets, ordered alloys and semimetals, every crystal of over 24 atoms, and those with Pr, Nd or a noble gas.", "properties": {"valence offset": {"bar": "missed, with a mean error in a change of 0.92 eV, against a bar of 0.35 and 1.76 for predicting no change", "least_change_taken_as_resolved": "0.95 eV"}, "conduction offset": {"bar": "missed, with a mean error in a change of 0.70 eV, against a bar of 0.35 and 1.42 for predicting no change", "least_change_taken_as_resolved": "0.95 eV"}}}, "known_limit": "Our DFT code often warns that a k-mesh, which is shifted off Γ, lacks the crystal's symmetry. For 107 bulk crystals with that warning, the HSE06 gaps were within 0.1 eV of VASP's. Its effect on the slabs is untested.", "warnings": ["The 4f electrons of Nd are held in the core, as for a trivalent atom, by pslibrary's PAW files with an added f projector that was set by agreement with VASP.", "In real NdRhO₃, 4f levels can lie inside this gap, which may then be narrower, and neither code has them.", "Nothing tests how far the two crystals would react in time, or whether this interface could be grown. Other faces, endings or oxygen contents can give very different values."], "caution": "Some of these results are doubtful; see the notes after them.", "substrate": {"formula": "NdRhO3", "space_group": "Pnma", "lattice_lengths_A": [5.823, 7.769, 5.342], "face": "(001)", "cells_in_the_ending": 1, "outer_planes_before_relaxing": "O₂, O at 0.4 Å, Nd₂Rh₂ at 1.0 Å, O at 1.6 Å", "on_the_relaxed_bare_face": "each element's outermost atom lies at a depth of 0.0 Å for O, 0.7 Å for Nd and 1.0 Å for Rh", "hse06_gap_eV": 2.26, "r2scan_rvv10_gap_without_spin_orbit_coupling_eV": 0.92, "spin_orbit_coupling_included": true, "bare_ionisation_energy_eV": 5.75, "bare_electron_affinity_eV": 3.49}, "film": {"formula": "MgAl2O4", "space_group": "Fd-3m", "lattice_lengths_A": [8.062, 8.062, 8.062], "face": "(110)", "cells_in_the_ending": 1, "outer_planes_before_relaxing": "AlO, O at 0.3 Å, Mg₂Al₂O₄ at 1.6 Å, Al₂O₂ at 2.9 Å (the cut goes through a plane of Al₂O₂, and leaves it partly filled, with AlO)", "on_the_relaxed_bare_face": "each element's outermost atom lies at a depth of 0.0 Å for O, 0.5 Å for Al and 1.4 Å for Mg", "note": "The lattice lengths are the unstrained crystal's, and the bare levels the strained film's.", "hse06_gap_eV": 7.27, "r2scan_rvv10_gap_without_spin_orbit_coupling_eV": 6.22, "spin_orbit_coupling_included": false, "bare_ionisation_energy_eV": 8.73, "bare_electron_affinity_eV": 1.46}, "fit": "1 cell of MgAl₂O₄(110) on 1 of NdRhO₃(001), with [1-10] along [100], in 45.2 Å² and 188 atoms; the film is strained by +2.1% and −3.6% in the plane and +1.3% along its normal", "values": {"valence_offset_eV": -2.3, "conduction_offset_eV": 2.71, "work_of_separation_J_per_m2": 3.05, "shortest_distance_across_A": 1.77, "interface_dipole_eV": 0.68, "alignment": "straddling (type I), with the lower conduction edge in NdRhO₃ and the higher valence edge in NdRhO₃"}, "standard_errors": {}, "definitions": {"valence_offset_eV": "The film's valence edge less the substrate's.", "conduction_offset_eV": "The film's conduction edge less the substrate's.", "work_of_separation_J_per_m2": "The energy to part the interface into two relaxed slabs, with the film still strained.", "shortest_distance_across_A": "The shortest distance between an atom of the substrate and one of the film.", "interface_dipole_eV": "How far joining raises the film's levels against the substrate's, from where a common vacuum level puts them."}, "search": ["the learned potential PET-MAD, with D3's dispersion, relaxed 32 placings, and has a work of separation of 3.03 J/m² for this one", "NdRhO₃ ends, before relaxing and in one cell of its face, in O₂, O at 0.4 Å, Nd₂Rh₂ at 1.0 Å, O at 1.6 Å", "MgAl₂O₄ ends, before relaxing and in one cell of its face, in AlO, O at 0.3 Å, Mg₂Al₂O₄ at 1.6 Å, Al₂O₂ at 2.9 Å (the cut goes through a plane of Al₂O₂, and leaves it partly filled, with AlO)", "the potential has no spin, and was given La in place of Nd"], "other_endings": [], "bonding": "shortest distance across 1.77 Å (Al–O, the film's atom first); contacts within 1.17 times their covalent radii and 0.7 Å of both atoms' shortest: Al–O 4.4 per nm² at 1.77–1.94 Å, Mg–O 2.2 per nm² at 2.01 Å, O–Rh 4.4 per nm² at 2.02–2.04 Å, O–Nd 4.4 per nm² at 2.60–2.61 Å", "structure": {"cell_A": [[5.823, 0.0, 0.0], [0.0, 7.769, 0.0], [0.0, 0.0, 57.6]], "symbols": "O O O Nd Rh Rh Nd O O O O O O Nd Rh Rh Nd O O O O O O Nd Rh Rh Nd O O O O O O Nd Rh Rh Nd O O O O O O Nd Rh Rh Nd O O O O O O Nd Rh Rh Nd O O O O O O Nd Rh Rh Nd O O O O O O Nd Rh Rh Nd O O O O O O Nd Rh Rh Nd O O O O Al O Mg Mg Al Al O O O O O O Al Al O O Mg Mg Al Al O O O O O O Al Al O O Mg Mg Al Al O O O O O O Al Al O O Mg Mg Al Al O O O O O O Al Al O O Mg Mg Al Al O O O O O O Al Al O O Mg Mg Al Al O O O O O O Al Al O O Mg Mg Al Al O O O O O Al O", "substrate_atoms": 90, "positions_from_the_learned_potential_A": [[1.85, 3.72, 6.55], [1.85, 0.17, 6.55], [0.11, 5.83, 7.06], [3.1, 1.95, 7.3], [0.15, 7.76, 7.57], [0.15, 3.9, 7.57], [2.55, 5.83, 7.38], [5.56, 1.94, 7.75], [4.07, 4.23, 8.46], [4.07, 7.43, 8.46], [1.17, 4.27, 9.24], [1.19, 7.37, 9.24], [2.72, 1.94, 9.59], [5.37, 5.83, 10.03], [2.93, 0.0, 10.16], [2.93, 3.88, 10.16], [0.37, 1.94, 10.21], [3.08, 5.83, 10.75], [4.7, 3.51, 11.18], [4.71, 0.37, 11.18], [1.77, 3.48, 11.9], [1.77, 0.41, 11.9], [0.19, 5.83, 12.3], [3.36, 1.94, 12.75], [0.0, 0.0, 12.88], [0.0, 3.88, 12.88], [2.47, 5.83, 13.02], [5.63, 1.94, 13.47], [4.05, 4.29, 13.87], [4.05, 7.36, 13.87], [1.14, 4.29, 14.57], [1.14, 7.36, 14.57], [2.72, 1.94, 14.97], [5.38, 5.83, 15.42], [2.91, 0.0, 15.56], [2.91, 3.88, 15.56], [0.45, 1.94, 15.69], [3.11, 5.83, 16.14], [4.68, 3.48, 16.54], [4.68, 0.41, 16.54], [1.77, 3.48, 17.24], [1.77, 0.41, 17.24], [0.19, 5.83, 17.64], [3.36, 1.94, 18.09], [0.0, 0.0, 18.23], [0.0, 3.88, 18.23], [2.47, 5.83, 18.36], [5.63, 1.94, 18.81], [4.05, 4.29, 19.21], [4.05, 7.36, 19.21], [1.14, 4.29, 19.91], [1.14, 7.36, 19.91], [2.72, 1.94, 20.31], [5.38, 5.83, 20.76], [2.91, 0.0, 20.9], [2.91, 3.88, 20.9], [0.45, 1.94, 21.03], [3.11, 5.83, 21.48], [4.68, 3.48, 21.88], [4.68, 0.41, 21.88], [1.77, 3.48, 22.58], [1.77, 0.41, 22.58], [0.19, 5.83, 22.98], [3.36, 1.94, 23.43], [0.0, 0.0, 23.57], [0.0, 3.88, 23.57], [2.47, 5.83, 23.7], [5.63, 1.94, 24.16], [4.06, 4.29, 24.63], [4.07, 7.36, 24.61], [1.12, 4.26, 25.3], [1.11, 7.39, 25.28], [2.75, 1.95, 25.76], [5.43, 5.83, 26.25], [2.89, 7.73, 26.3], [2.9, 3.93, 26.34], [0.43, 1.95, 26.4], [3.08, 5.84, 27.0], [4.66, 3.56, 27.32], [4.63, 0.37, 27.27], [1.75, 3.57, 28.04], [1.75, 0.32, 27.97], [0.31, 5.8, 28.58], [3.34, 1.95, 28.76], [5.74, 7.7, 28.94], [5.74, 3.9, 29.03], [2.67, 5.9, 29.4], [5.77, 1.91, 29.35], [4.09, 3.85, 30.35], [4.01, 7.74, 30.08], [0.82, 0.29, 51.05], [0.79, 1.87, 50.51], [0.78, 3.67, 50.55], [0.78, 6.74, 49.64], [3.68, 0.85, 49.36], [5.28, 3.91, 49.21], [2.1, 3.91, 49.2], [2.14, 2.0, 49.3], [2.34, 5.65, 49.27], [5.24, 1.99, 49.31], [5.05, 5.66, 49.27], [0.78, 3.67, 47.95], [3.69, 3.84, 48.22], [3.69, 5.77, 48.03], [0.78, 1.82, 47.81], [0.78, 7.75, 47.78], [3.69, 7.62, 47.75], [3.69, 2.83, 46.51], [0.78, 4.85, 46.42], [2.24, 7.65, 46.48], [5.14, 7.65, 46.48], [4.95, 5.8, 46.47], [5.32, 1.76, 46.45], [2.44, 5.79, 46.47], [2.07, 1.77, 46.45], [3.69, 7.6, 45.21], [0.78, 7.73, 45.21], [0.78, 1.84, 45.04], [3.69, 5.72, 45.04], [3.69, 3.85, 44.86], [0.78, 3.71, 44.86], [0.78, 6.68, 43.59], [3.69, 0.88, 43.59], [5.15, 3.78, 43.59], [2.24, 3.78, 43.59], [2.05, 1.91, 43.59], [2.42, 5.65, 43.59], [5.33, 1.91, 43.59], [4.97, 5.65, 43.59], [0.78, 3.71, 42.33], [3.69, 3.85, 42.33], [3.69, 5.72, 42.15], [0.78, 1.84, 42.15], [0.78, 7.73, 41.97], [3.69, 7.6, 41.97], [3.69, 2.8, 40.71], [0.78, 4.76, 40.71], [2.24, 7.66, 40.71], [5.15, 7.67, 40.71], [4.97, 5.79, 40.71], [5.33, 1.77, 40.71], [2.42, 5.79, 40.71], [2.06, 1.77, 40.71], [3.69, 7.6, 39.44], [0.78, 7.73, 39.44], [0.78, 1.84, 39.26], [3.69, 5.72, 39.26], [3.69, 3.85, 39.09], [0.78, 3.71, 39.08], [0.78, 6.68, 37.82], [3.69, 0.88, 37.82], [5.15, 3.78, 37.82], [2.24, 3.78, 37.82], [2.05, 1.91, 37.82], [2.42, 5.65, 37.82], [5.33, 1.91, 37.82], [4.97, 5.65, 37.82], [0.78, 3.71, 36.55], [3.69, 3.85, 36.55], [3.69, 5.72, 36.38], [0.78, 1.84, 36.38], [0.78, 7.73, 36.2], [3.69, 7.6, 36.2], [3.69, 2.83, 34.9], [0.78, 4.79, 34.94], [2.25, 7.66, 34.93], [5.14, 7.65, 34.95], [4.96, 5.79, 34.96], [5.32, 1.77, 34.97], [2.43, 5.79, 34.92], [2.06, 1.78, 34.95], [3.7, 7.61, 33.66], [0.8, 0.0, 33.69], [0.75, 1.86, 33.6], [3.73, 5.74, 33.41], [3.71, 3.82, 33.22], [0.82, 3.67, 33.35], [0.82, 6.66, 32.13], [3.78, 0.7, 31.92], [5.15, 3.88, 31.96], [2.21, 3.82, 32.16], [2.21, 1.95, 31.97], [2.42, 5.61, 32.05], [5.34, 1.9, 32.14], [5.09, 5.65, 32.21], [0.91, 3.73, 30.8], [0.78, 1.73, 30.89], [1.12, 7.75, 30.56]], "relaxed_positions_A": [[1.85, 3.72, 6.55], [1.85, 0.17, 6.55], [0.11, 5.83, 7.06], [3.1, 1.95, 7.3], [0.15, 7.76, 7.57], [0.15, 3.9, 7.57], [2.55, 5.83, 7.38], [5.56, 1.94, 7.75], [4.07, 4.23, 8.46], [4.07, 7.43, 8.46], [1.17, 4.27, 9.24], [1.19, 7.37, 9.24], [2.72, 1.94, 9.59], [5.37, 5.83, 10.03], [2.93, 0.0, 10.16], [2.93, 3.88, 10.16], [0.37, 1.94, 10.21], [3.08, 5.83, 10.75], [4.7, 3.51, 11.18], [4.71, 0.37, 11.18], [1.77, 3.48, 11.9], [1.77, 0.41, 11.9], [0.19, 5.83, 12.3], [3.36, 1.94, 12.75], [0.0, 0.0, 12.88], [0.0, 3.88, 12.88], [2.47, 5.83, 13.02], [5.63, 1.94, 13.47], [4.05, 4.29, 13.87], [4.05, 7.36, 13.87], [1.14, 4.29, 14.57], [1.14, 7.36, 14.57], [2.72, 1.94, 14.97], [5.38, 5.83, 15.42], [2.91, 0.0, 15.56], [2.91, 3.88, 15.56], [0.45, 1.94, 15.69], [3.11, 5.83, 16.14], [4.68, 3.48, 16.54], [4.68, 0.41, 16.54], [1.77, 3.48, 17.24], [1.77, 0.41, 17.24], [0.19, 5.83, 17.64], [3.36, 1.94, 18.09], [0.0, 0.0, 18.23], [0.0, 3.88, 18.23], [2.47, 5.83, 18.36], [5.63, 1.94, 18.81], [4.05, 4.29, 19.21], [4.05, 7.36, 19.21], [1.14, 4.29, 19.91], [1.14, 7.36, 19.91], [2.72, 1.94, 20.31], [5.38, 5.83, 20.76], [2.91, 0.0, 20.9], [2.91, 3.88, 20.9], [0.45, 1.94, 21.03], [3.11, 5.83, 21.48], [4.68, 3.48, 21.88], [4.68, 0.41, 21.88], [1.77, 3.48, 22.58], [1.77, 0.41, 22.58], [0.19, 5.83, 22.98], [3.36, 1.94, 23.43], [0.0, 0.0, 23.57], [0.0, 3.88, 23.57], [2.47, 5.83, 23.7], [5.63, 1.94, 24.16], [4.06, 4.31, 24.57], [4.06, 7.34, 24.54], [1.14, 4.3, 25.27], [1.13, 7.35, 25.25], [2.74, 1.95, 25.67], [5.4, 5.83, 26.16], [2.91, 7.74, 26.23], [2.91, 3.94, 26.27], [0.48, 1.95, 26.37], [3.14, 5.84, 26.96], [4.69, 3.53, 27.18], [4.66, 0.4, 27.14], [1.78, 3.54, 27.96], [1.77, 0.37, 27.88], [0.35, 5.8, 28.44], [3.41, 1.95, 28.62], [5.76, 7.71, 28.81], [5.77, 3.9, 28.89], [2.64, 5.91, 29.32], [5.78, 1.91, 29.21], [4.07, 3.86, 30.18], [4.0, 7.74, 29.91], [0.81, 0.28, 50.94], [0.78, 1.86, 50.39], [0.78, 3.66, 50.43], [0.78, 6.73, 49.52], [3.68, 0.84, 49.24], [5.28, 3.9, 49.09], [2.1, 3.9, 49.08], [2.14, 1.99, 49.18], [2.34, 5.64, 49.15], [5.24, 1.99, 49.2], [5.05, 5.65, 49.15], [0.77, 3.66, 47.83], [3.69, 3.83, 48.1], [3.69, 5.76, 47.91], [0.78, 1.81, 47.69], [0.78, 7.74, 47.66], [3.69, 7.61, 47.63], [3.69, 2.82, 46.39], [0.78, 4.84, 46.3], [2.24, 7.64, 46.36], [5.14, 7.64, 46.36], [4.94, 5.79, 46.35], [5.31, 1.76, 46.33], [2.44, 5.79, 46.35], [2.06, 1.76, 46.33], [3.69, 7.59, 45.1], [0.78, 7.72, 45.09], [0.78, 1.83, 44.92], [3.69, 5.71, 44.92], [3.69, 3.84, 44.74], [0.78, 3.7, 44.74], [0.78, 6.67, 43.47], [3.69, 0.87, 43.47], [5.14, 3.77, 43.47], [2.23, 3.77, 43.47], [2.05, 1.9, 43.47], [2.42, 5.64, 43.47], [5.33, 1.9, 43.48], [4.96, 5.64, 43.47], [0.78, 3.7, 42.21], [3.69, 3.84, 42.21], [3.69, 5.71, 42.03], [0.78, 1.83, 42.03], [0.78, 7.73, 41.86], [3.69, 7.59, 41.85], [3.69, 2.79, 40.59], [0.78, 4.75, 40.59], [2.23, 7.66, 40.59], [5.15, 7.66, 40.59], [4.96, 5.79, 40.59], [5.33, 1.76, 40.59], [2.41, 5.78, 40.59], [2.05, 1.76, 40.59], [3.69, 7.59, 39.32], [0.78, 7.72, 39.32], [0.78, 1.83, 39.15], [3.69, 5.71, 39.15], [3.69, 3.84, 38.97], [0.78, 3.7, 38.97], [0.78, 6.67, 37.7], [3.69, 0.87, 37.7], [5.14, 3.77, 37.7], [2.23, 3.77, 37.7], [2.05, 1.9, 37.7], [2.42, 5.64, 37.7], [5.33, 1.9, 37.7], [4.96, 5.64, 37.7], [0.78, 3.7, 36.44], [3.69, 3.84, 36.44], [3.69, 5.71, 36.26], [0.78, 1.83, 36.26], [0.78, 7.73, 36.08], [3.69, 7.59, 36.08], [3.69, 2.82, 34.77], [0.78, 4.77, 34.82], [2.25, 7.65, 34.81], [5.14, 7.65, 34.83], [4.96, 5.78, 34.84], [5.31, 1.77, 34.85], [2.43, 5.78, 34.78], [2.06, 1.77, 34.83], [3.7, 7.61, 33.53], [0.79, -0.0, 33.57], [0.74, 1.85, 33.47], [3.74, 5.73, 33.29], [3.71, 3.81, 33.08], [0.81, 3.66, 33.22], [0.82, 6.65, 32.0], [3.78, 0.68, 31.77], [5.14, 3.88, 31.81], [2.21, 3.82, 32.03], [2.23, 1.94, 31.83], [2.43, 5.61, 31.9], [5.35, 1.89, 31.99], [5.08, 5.64, 32.08], [0.91, 3.73, 30.68], [0.79, 1.71, 30.76], [1.14, 7.73, 30.43]], "largest_force_eV_per_A": 0.048}, "notes_on_the_results": {"warnings": ["Alone, the slab of NdRhO₃ has states deep in its gap, as a face that isn't fully reconstructed does. Its bare levels, the dipole and the work may therefore be far from a real surface's, and so may the line-up where the crystals hardly bond.", "MgAl₂O₄'s bare levels, and so the dipole, are those of its partly filled plane, and may be far from a real surface's. So may the line-up, where the crystals hardly bond."]}, "run_times": ["structure search with the learned potential PET-MAD and D3 (188 atoms): 593 s on 16 vCPUs (AMD EPYC).", "r²SCAN+rVV10 potentials and edges of a bulk crystal in our DFT code, 2 runs (14 to 20 atoms): 4 to 7 s each on 16 vCPUs (AMD EPYC).", "HSE06 band edges of a bulk crystal in our DFT code (20 atoms): 101 s on 60 vCPUs (Intel Xeon).", "HSE06 band edges of a bulk crystal in our DFT code (14 atoms): 11 s on 16 vCPUs (Intel Xeon).", "r²SCAN+rVV10 relaxation of a slab in our DFT code, 3 runs (90 to 188 atoms): 87 to 799 s each on 16 vCPUs (Intel Xeon).", "r²SCAN+rVV10 single point of a slab in our DFT code, 3 runs (90 to 188 atoms): 93 to 254 s each on 16 vCPUs (Intel Xeon)."]}